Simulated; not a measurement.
{"formula": "V10Mo", "space_group": "C2/m", "property": "plasma frequency and Fermi velocity", "method": {"name": "r²SCAN", "program": "The DFT code and BoltzTraP2 26.3.1", "known_error": "In our tests on 28 metals, its plasma frequencies missed the measured ones by 13% in the median and were mostly too high, most of all in the magnets Fe and FeSn, at 1.7 and 2.6 times the measured."}, "notes": ["The sums over the Fermi surface are at 300 K, without spin–orbit coupling. The plasma frequency is Drude's, unscreened. All electrons are taken to have one mean free path λ, which isn't calculated. Correlations that make electrons heavier are left out.", "These are the figures of the magnetic order that is given, and can change much with that order."], "caution": "Some of these results are doubtful; see the notes after them.", "structure": {"cell": {"a": 12.349, "b": 4.245, "c": 6.571, "beta": 119.79}, "sites": [["V", "4i", 0.0897, 0, 0.4514], ["V", "4i", 0.1831, 0, 0.9079], ["V", "4i", 0.2763, 0, 0.3705], ["V", "4i", 0.3639, 0, 0.8183], ["V", "4i", 0.4522, 0, 0.2776], ["Mo", "2a", 0, 0, 0]], "relaxed_in": "r²SCAN", "starting_structure": "a guess, made by putting other elements into another crystal's structure, and relaxing or resizing it with learned potentials"}, "values": {"plasma_frequency_eV": 3.23, "rms_fermi_velocity_1e5_m_per_s": 2.03, "resistivity_times_mean_free_path_1e-16_ohm_m2": 11.0, "lowest_plasma_frequency_eV": 3.03, "highest_plasma_frequency_eV": 3.57, "resistivity_times_mean_free_path_along_best_axis_1e-16_ohm_m2": 9.54, "resistivity_times_mean_free_path_along_worst_axis_1e-16_ohm_m2": 12.6}, "ground_state": {"method": "r²SCAN", "program": "dft", "energy_above_hull_meV_per_atom": 11, "magnetic_order": "antiferromagnetic", "kind_of_order_is_decided_in_this_method": false}, "notes_on_the_results": {"notes": ["The plasma frequency is 3.57 eV at 20° from the normal to the ab plane, 3.05 along b and 3.03 along [10−1], with a root mean square of 3.23. On their own k-mesh, these sums have 1.31 states per eV and atom at the Fermi level.", "The resistivity times λ is 9.54 × 10⁻¹⁶ Ω m² at 17° from the normal to the ab plane, 11.4 along b and 12.6 at 17° from a, with a harmonic mean of 11.0.", "A check of the slopes at some points suggests that the interpolation makes the plasma frequency about 4% too low.", "The remaining notes are on the crystal's structure and ground state.", "The magnetic order is undecided, since the lowest states are too close to rank with confidence. DFT often gives a metal weak moments that the real one lacks, so this one's may not be real."]}, "run_times": {"this_property": ["r²SCAN single point with band energies, 65 runs (22 atoms, 320 k-points, spin-polarised): from 57 s (bands at 82 k-points) to 2.7 min (bands at 320 k-points) on 16 vCPUs (AMD EPYC), summing to 1.8 h.", "BoltzTraP2, band interpolation and Boltzmann transport, 4 runs (22 atoms): from 9 s (40 bands, 82 irreducible k-points) to 27 s (42 bands, 1,574 irreducible k-points) on 4 vCPUs (AMD EPYC), summing to 57 s.", "BoltzTraP2, band interpolation and Boltzmann transport, 2 runs (22 atoms, 42 bands): 59 s (4,302 irreducible k-points) and 9.5 min (12,804 irreducible k-points) on 32 vCPUs (Intel Xeon).", "Together these used 35 vCPU-hours."]}}